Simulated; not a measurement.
{"formula": "FrRbSnO3", "space_group": "C2/c", "property": "Bader charges", "method": {"name": "r²SCAN, with Bader's analysis of the density", "program": "our DFT code", "known_error": "In our tests on over 100 crystals, our DFT code's and VASP's mean charges of an element differed by 0.01 e in the median, and by about 0.3 e at most, in perchlorates, where our DFT code's match a calculation with all the electrons."}, "notes": ["A Bader charge is not an oxidation state: in a salt it's usually smaller, and in an alloy it also counts how the atoms share the space.", "Our own script averages the atoms' charges, and gives any maximum of the density on a bond between two like atoms of a non-metal or metalloid to those atoms.", "The values leave out spin–orbit coupling.", "The remaining notes are on the crystal's structure and ground state.", "Nearly all the compounds of Fr from which the hull is built are copies of like elements' compounds, so a missing competing phase is likelier than usual.", "The gap of an oxide of Zn, Cd, In or tetravalent Sn in r²SCAN is often half the real one."], "values": {"mean_charges_e": {"Fr": 0.85, "Rb": 0.84, "Sn": 2.36, "O": -1.35}, "mean_basin_volumes_Å3": {"Fr": 38.3, "Rb": 24.5, "Sn": 12.6, "O": 17.4}}, "structure": {"cell": {"a": 6.684, "b": 13.054, "c": 5.913, "beta": 98.31}, "sites": [["Fr", "4e", 0, 0.2515, 0.25], ["Rb", "4e", 0, 0.5884, 0.25], ["Sn", "4e", 0, 0.9517, 0.25], ["O", "4e", 0, 0.8026, 0.25], ["O", "8f", 0.1913, 0.027, 0.4944]], "relaxed_in": "r²SCAN", "starting_structure": "a guess, made by putting other elements into another crystal's structure, with its cell estimated from like compounds, by learned potentials and a fit to DFT's volumes"}, "ground_state": {"method": "r²SCAN", "program": "our DFT code", "energy_above_hull_meV_per_atom": 2, "magnetic_order": "none"}, "run_times": {"this_property": ["Our DFT code, r²SCAN single point with Bader charges (12 atoms, 160 k-points): 49 s on 4 vCPUs (Intel Xeon)."]}}